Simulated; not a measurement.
{"property": "how strain changes a point defect's energies", "host": "zinc-blende GaAs", "formula": "GaAs", "defect": "As on a site of Ga paired with S on a site of As", "symbol": "As_Ga–S_As", "method": "Plane-wave PAW DFT, in a supercell of 256 sites with one k-point away from Γ, Gaussian smearing of 0.01 eV and no symmetry, at 0 K and without vibrations, dispersion or spin–orbit coupling. Each charge starts from its own lowest site, structure and spin, which a search of many sites, rebonded shapes and random moves had found in r²SCAN and HSE06, without strain and with an older build. HSE06 relaxed the atoms to 0.005 eV/Å without strain, and to 0.01 at each strain of the series. DD-r²SCAN and r²SCAN each moved the atoms again, without strain. Each method has its own lattice and elastic constants, and its cutoff's middle is 390 eV in HSE06, 450 eV in DD-r²SCAN and 450 eV in r²SCAN. DD-r²SCAN is a dielectric-dependent global hybrid on r²SCAN, whose 8.6% of exact exchange is the inverse of r²SCAN's optical permittivity. G₀W₀ gives only the slope of the host's gap, on r²SCAN's orbitals and lattice and among 6×6×6 k-points, and warned that its gap or screening isn't converged. Each relaxed cell was searched for lower electronic states. A strained one starts from the unstrained structure and magnetic order, so another form may come lower under strain. Dipoles come from the stress less the perfect supercell's, averaged over the defect's own symmetry. Charged formation energies have Kumagai and Oba's correction, with r²SCAN's static permittivity and its slope in the strain. Their dipoles take the band edge's own slope, in place of the program's estimated offset.", "known_error": "Against measurements, and as a share of their mean size, HSE06 missed the volumes of 12 dopants in Si, Ge, GaAs and diamond by 20% on average, the pressure shifts of 16 levels in Si, Ge, GaAs and InP by 19%, and the traceless dipoles of 6 defects in Si and diamond by 26%, with every clear sign right. Most of those levels' shifts are largely the band's own. No other host was checked, and so no oxide or nitride.", "definitions": "Strain and stress are positive in tension. The conventional cell's a lies along x and its b in the plane of x and y, and tensors are listed as xx, yy, zz, yz, xz and xy. The elastic dipole is minus the formation energy's slope in the strain, with the atoms' chemical potentials fixed. The relaxation volume is that energy's slope in the pressure, where 1 Å³ is 6.24 meV/GPa. It's the crystal's change of volume at a fixed number of sites. An atom's listed neighbours are only its nearest, and may leave out bonds that are over about a tenth longer. A charged defect's values depend on where its electrons go, and have the Fermi level tied to the valence band's top unless they name the conduction band. Where a strain splits either edge, dipoles and slopes take its mean, while the series takes the highest valence state and the lowest conduction one. Under biaxial strain the crystal is a film on the named plane with a free face, and under uniaxial stress a bar along the named direction with free sides, both by linear elasticity. Slopes are for the printed orientation under each equivalent plane or direction. The series takes at each sign the one that lowers the energy most, as if the defect could turn.", "notes": [], "host_crystal": {"space_group": "F-43m", "a_b_c_Å": {"HSE06": [5.684, 5.684, 5.684], "DD-r²SCAN": [5.658, 5.658, 5.658], "r²SCAN": [5.668, 5.668, 5.668]}, "volume_per_atom_Å3": {"HSE06": 22.95, "DD-r²SCAN": 22.64, "r²SCAN": 22.76}, "bulk_modulus_GPa": {"HSE06": 72, "DD-r²SCAN": 75, "r²SCAN": 72}, "elastic_constants_in_HSE06_GPa": {"C11": 117, "C12": 50, "C44": 60}, "band_gap_eV": {"HSE06": 1.28, "DD-r²SCAN": 1.4, "r²SCAN": 0.96}, "gap_under_pressure_meV_per_GPa": {"HSE06": 117.0, "DD-r²SCAN": 113.9, "r²SCAN": 110.7, "G₀W₀": 123.9}, "dipole_to_add_per_unit_charge_for_the_conduction_band_in_HSE06_eV": [8.4, 8.4, 8.4, 0.0, 0.0, 0.0]}, "states": [{"charge": 1, "net_spin_μB": 0, "structure_in_HSE06": {"point_group_within_0.04_Å": "3m", "in_words": "One S has 3 Ga at 2.35 Å, and lies 0.60 Å from a site of As, which in the perfect crystal has 4 neighbours at a mean 2.46 Å. One As has 3 As at 2.48 Å, and lies on a site of Ga, which in the perfect crystal has 4 neighbours at a mean 2.46 Å.", "nearest_atoms_Å": ["As -0.89 0.89 -0.89", "S 0.89 -0.89 0.89", "Ga -0.81 -2.04 2.04", "Ga 2.04 0.81 2.04", "Ga 2.04 -2.04 -0.81", "As -2.36 -0.44 -2.37", "As 0.44 2.36 -2.36", "As -2.36 2.37 0.44"]}, "Bader_charges_and_volumes_in_HSE06": "S -1.00 e and 27.5 Å³; As +0.18 e and 25.2 Å³; the perfect host's As -0.82 e and 29.4 Å³; the perfect host's Ga +0.82 e and 16.5 Å³", "elastic_dipole_eV": {"HSE06": [2.3, 2.3, 2.3, -5.1, 5.1, -5.1], "DD-r²SCAN": [2.6, 2.6, 2.6, -5.2, 5.2, -5.2], "r²SCAN": [2.7, 2.7, 2.7, -5.0, 5.0, -5.0]}, "relaxation_volume_Å3": {"HSE06": 5.1, "DD-r²SCAN": 5.5, "r²SCAN": 5.9}, "relaxation_volume_with_the_Fermi_level_at_the_conduction_band_Å3": {"HSE06": 23.8, "DD-r²SCAN": 23.8, "r²SCAN": 23.7}, "slopes_of_the_formation_energy": {"meV_per_%_of_biaxial_strain": {"(0 0 1), (0 1 0), (1 0 0)": {"HSE06": -26, "DD-r²SCAN": -30, "r²SCAN": -31}}, "meV_per_%_of_strain_under_uniaxial_stress": {"[1 1 0], [1 0 -1], [0 1 1]": {"HSE06": 40, "DD-r²SCAN": 39, "r²SCAN": 36}, "[1 -1 0], [0 1 -1], [1 0 1]": {"HSE06": -65, "DD-r²SCAN": -68, "r²SCAN": -66}}}}], "agreement_of_the_methods": "Each of the defect's volumes and slopes has 3 methods. Of the 5 that aren't close to zero, they agree on every sign, and their range is a median 9% of the largest size.", "series_in_HSE06": {"hydrostatic_pressure": {"volume_change_%": [-1.5, 0.0, 1.5], "pressure_GPa": [1.12, 0.0, -1.04], "band_gap_eV": [1.413, 1.285, 1.158], "charge_+1": {"change_in_formation_energy_meV": [34, 0, -34], "the_same_at_the_conduction_band_meV": [162, 0, -160], "mean_distance_from_S_to_its_3_nearest_Ga_Å": [2.344, 2.355, 2.366], "mean_distance_from_As_to_its_3_nearest_As_Å": [2.466, 2.476, 2.486]}}, "biaxial_strain_on_(0 0 1)_unless_another_is_named": {"strain_%": [-2.0, -1.0, 0.0, 1.0, 2.0], "stress_GPa": [-2.67, -1.29, 0.0, 1.2, 2.32], "volume_change_per_unit_strain": 1.15, "band_gap_eV": [1.392, 1.342, 1.285, 1.114, 0.947], "rise_of_the_valence_top_beyond_its_mean_slope_meV": [82, 39, 0, 72, 141], "what_spin–orbit_coupling_would_add_to_that_rise_meV": [1, 1, 0, -29, -48], "charge_+1": {"change_in_formation_energy_meV": [109, 59, 0, 40, 67], "the_same_at_the_conduction_band_meV": [216, 116, 0, -130, -270], "mean_distance_from_S_to_its_3_nearest_Ga_Å": [2.338, 2.346, 2.355, 2.364, 2.373], "mean_distance_from_As_to_its_3_nearest_As_Å": [2.461, 2.468, 2.476, 2.483, 2.491]}}, "uniaxial_stress_along_[1 1 0]_unless_another_is_named": {"strain_%": [-1.0, 0.0, 1.0], "stress_GPa": [-1.25, 0.0, 1.19], "volume_change_per_unit_strain": 0.56, "band_gap_eV": [1.27, 1.285, 1.2], "rise_of_the_valence_top_beyond_its_mean_slope_meV": [59, 0, 34], "what_spin–orbit_coupling_would_add_to_that_rise_meV": [-24, 0, -7], "charge_+1": {"direction": ["[1 1 0]", null, "[1 -1 0]"], "change_in_formation_energy_meV": [18, 0, -36], "the_same_at_the_conduction_band_meV": [3, 0, -120], "mean_distance_from_S_to_its_3_nearest_Ga_Å": [2.348, 2.355, 2.357], "mean_distance_from_As_to_its_3_nearest_As_Å": [2.47, 2.476, 2.477]}}}, "run_times": ["HSE06 relaxation and search for lower states of the perfect supercell, in the DFT code (256 atoms): 90 s on one H200.", "HSE06 relaxation and search for lower states, in the DFT code (256 atoms): 102 s on one H100.", "HSE06 relaxations and searches for lower states under strain of the perfect supercell, in the DFT code, 4 runs (256 atoms): 169 to 311 s each on one H200.", "HSE06 relaxations and searches for lower states under strain, in the DFT code (256 atoms): 738 s on one H100.", "DD-r²SCAN relaxation and search for lower states of the perfect supercell, in the DFT code (256 atoms): 122 s on one H200.", "DD-r²SCAN relaxation and search for lower states, in the DFT code (256 atoms): 143 s on one H100.", "r²SCAN relaxation and search for lower states of the perfect supercell, in the DFT code (256 atoms): 281 s on 32 vCPUs (AMD EPYC).", "r²SCAN relaxation and search for lower states, in the DFT code (256 atoms): 478 s on 32 vCPUs (Intel Xeon 6975P-C)."]}